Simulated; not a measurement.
{"formula": "LiNb3O8", "space_group": "C2/c", "property": "effective masses", "method": {"name": "r²SCAN without spin–orbit coupling or phonons, as the bare bands' conductivity masses, averaged over each edge's carriers at 300 K", "program": "The DFT code and BoltzTraP2 26.3.1", "known_error": "In our tests against HSE06 with spin–orbit coupling, r²SCAN's mean masses were 8% off for the electrons of 12 semiconductors and 13% off for the holes of nine, which were mostly too light."}, "notes": ["A carrier's mass is the harmonic mean over directions.", "The distance to the next band is the least at one k-point, among the states within 0.1 eV of the edge.", "Coordinates of k are in the reciprocal axes of the conventional cell.", "The remaining notes are on the crystal's structure and ground state.", "In a wide-gap oxide of Ti, V, Nb, Ta, Mo or W, the gap in r²SCAN is typically 0 to 15% below the measured edge of absorption, by our tests."], "values": {"electron_mass_mₑ": 1.6, "electron_masses_by_direction_mₑ": {"at 9° from the normal to the bc plane": 1.0, "along b": 2.2, "at 9° from c": 2.4}, "electron_density_of_states_mass_mₑ": 2.7, "effective_density_of_conduction_states_at_300_K_per_cm3": 1.1e+20, "conduction_bottom_at": "near k = (0.1, 0, −0.25)", "distance_to_the_next_conduction_band_eV": 0.13, "hole_mass_mₑ": 2.9, "hole_masses_by_direction_mₑ": {"at 6° from a": 1.5, "at 6° from the normal to the ab plane": 4.3, "along b": 8.7}, "hole_density_of_states_mass_mₑ": 4.0, "effective_density_of_valence_states_at_300_K_per_cm3": 2e+20, "valence_top_at": "Γ", "distance_to_the_next_valence_band_eV": 0.01}, "structure": {"cell": {"a": 9.47, "b": 11.601, "c": 5.021, "beta": 90.96}, "sites": [["Li", "4e", 0, 0.1607, 0.25], ["Nb", "4e", 0, 0.6622, 0.25], ["Nb", "8f", 0.237, 0.0908, 0.7494], ["O", "8f", 0.1154, 0.197, 0.6016], ["O", "8f", 0.1182, 0.3202, 0.074], ["O", "8f", 0.1311, 0.4363, 0.5779], ["O", "8f", 0.1469, 0.0493, 0.0656]], "relaxed_in": "r²SCAN", "starting_structure": "a guess, made by putting other elements into another crystal's structure, and relaxing or resizing it with learned potentials"}, "ground_state": {"method": "r²SCAN", "program": "dft", "energy_above_hull_meV_per_atom": 0, "magnetic_order": "none"}, "run_times": {"this_property": ["r²SCAN single point with band energies, 5 runs (24 atoms, 36 k-points): from 6 s (bands at 60 k-points) to 22 s (bands at 320 k-points) on 16 vCPUs (AMD EPYC), summing to 89 s.", "r²SCAN single point with band energies (24 atoms, 36 k-points, bands at 1 k-point): 7 s on 4 vCPUs (AMD EPYC).", "BoltzTraP2, band interpolation and Boltzmann transport (24 atoms, 9 bands, 566 irreducible k-points): 8 s on 4 vCPUs (AMD EPYC).", "Together these used 25 vCPU-minutes."]}}